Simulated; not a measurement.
{"series": "Adsorption of N2H4 on bixbyite In₂O₃(111)", "what_changes": "how the surface is ended", "about": "These values are gathered from the members' own records, and the series may have further members that aren't given here. A pair of members is compared in the methods that have both. The methods disagree on it if two put it in opposite orders, each by more than any stated margin, and it's otherwise too close to tell if one is within that margin. Signs are counted likewise. A percentage is null where the mean size is within the margin. Agreement between methods doesn't show that they're right.", "quantities": [{"quantity": "adsorption energy, in eV", "methods_and_checks": ["Plane-wave PAW DFT, with one adsorbate in a periodic slab's cell. A learned potential proposed the poses, r²SCAN+rVV10 relaxed the best, and the other functionals took its lowest structure, which they relaxed again on metals and left as it was elsewhere, so another form may be lower in them. Each value is for the lowest structure found in which the adsorbate stays whole, counted from the clean slab and the free adsorbate, and is negative for binding. A member that reacted in every start, or in effect in its lowest structure, is missing. Reactions weren't searched for and no barrier was calculated, so a member with no remark on a lower product may be only metastable too. Members can also differ in their cell, as each one's coverage shows, and unlike surfaces in their slab's thickness and in how fully they're ended."], "members": [{"member": "bare bixbyite In₂O₃(111)", "note": "0.6 per nm²; N bonded to the surface's In at 2.44 Å; its own record has a doubt", "r²SCAN+rVV10": -1.58, "rev-vdW-DF2": -1.36, "RPBE-D3": -1.23, "HSE06-D3": -1.44, "ωB97M-V": -1.53}, {"member": "fluorinated bixbyite In₂O₃(111), with 3.4 bridging F per nm²", "note": "0.6 per nm²; N bonded to the surface's In at 2.41 Å, hydrogen-bonded; its class is unchecked against measurements", "r²SCAN+rVV10": -1.73, "rev-vdW-DF2": -1.53, "RPBE-D3": -1.38, "HSE06-D3": -1.62, "ωB97M-V": -1.67}, {"member": "hydroxylated bixbyite In₂O₃(111), with 3.4 bridging OH per nm²", "note": "0.6 per nm²; N bonded to the surface's In at 2.41 Å, hydrogen-bonded; its class is unchecked against measurements", "r²SCAN+rVV10": -1.46, "rev-vdW-DF2": -1.27, "RPBE-D3": -1.15, "HSE06-D3": -1.36, "ωB97M-V": -1.38}], "agreement": {"margin": 0.05, "all methods": {"on_each_member's_sign": {"agree": 3, "disagree": 0}, "on_each_pair's_order": {"agree": 3, "disagree": 0}}, "rev-vdW-DF2 against r²SCAN+rVV10": {"on_each_member's_sign": {"agree": 3, "disagree": 0}, "on_each_pair's_order": {"agree": 3, "disagree": 0}, "mean_difference": 0.203, "mean_absolute_difference_as_percent_of_the_mean_size": 12.8, "mean_absolute_difference_in_changes_between_members_as_percent_of_their_mean_size": 11.1}, "RPBE-D3 against r²SCAN+rVV10": {"on_each_member's_sign": {"agree": 3, "disagree": 0}, "on_each_pair's_order": {"agree": 3, "disagree": 0}, "mean_difference": 0.337, "mean_absolute_difference_as_percent_of_the_mean_size": 21.2, "mean_absolute_difference_in_changes_between_members_as_percent_of_their_mean_size": 14.8}, "HSE06-D3 against r²SCAN+rVV10": {"on_each_member's_sign": {"agree": 3, "disagree": 0}, "on_each_pair's_order": {"agree": 3, "disagree": 0}, "mean_difference": 0.117, "mean_absolute_difference_as_percent_of_the_mean_size": 7.3, "mean_absolute_difference_in_changes_between_members_as_percent_of_their_mean_size": 14.8}, "ωB97M-V against r²SCAN+rVV10": {"on_each_member's_sign": {"agree": 3, "disagree": 0}, "on_each_pair's_order": {"agree": 3, "disagree": 0}, "mean_difference": 0.0633, "mean_absolute_difference_as_percent_of_the_mean_size": 4.0, "mean_absolute_difference_in_changes_between_members_as_percent_of_their_mean_size": 11.1}}}]}